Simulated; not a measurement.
{"formula": "Rh2RuO6", "space_group": "P4_2/mnm", "property": "a calculation that gave no result", "of": {"calculation": "the spins' linear response", "settings": {"transition": "Curie", "functional": "r2SCAN"}}, "method": {"name": "the spins' linear response, for the crystal as relaxed in r²SCAN", "program": "dft"}, "notes": ["The remaining notes are on the crystal's structure and ground state.", "Without a U, r²SCAN can turn an insulating oxide or halide with moments into a metal.", "r²SCAN can give a metal moments that are too large, or that the real one lacks, and can choose the wrong order."], "caution": "The crystal's structure or ground state is in some doubt; see the notes after the results.", "structure": {"cell": {"a": 4.487, "c": 9.278}, "sites": [["Rh", "4e", 0, 0, 0.333], ["Ru", "2a", 0, 0, 0], ["O", "4f", 0.3015, 0.3015, 0], ["O", "8j", 0.3088, 0.3088, 0.3352]], "relaxed_in": "r²SCAN", "starting_structure": "a guess, made by putting other elements into another crystal's structure, and relaxing or resizing it with learned potentials"}, "ground_state": {"method": "r²SCAN", "program": "dft", "energy_above_hull_meV_per_atom": 0, "magnetic_order": "ferrimagnetic", "kind_of_order_is_decided_in_this_method": false}, "notes_on_the_results": {"notes": ["The calculation in r²SCAN gave no ordering temperature. In this calculation the moments die, so there is nothing to couple.", "The remaining notes are on the crystal's structure and ground state.", "The magnetic order is undecided, since the lowest states are too close to rank with confidence."]}, "run_times": {"this_calculation": ["r²SCAN single point (18 atoms, 72 k-points, spin-polarised, light settings): 19 s on 4 vCPUs (AMD EPYC)."]}}